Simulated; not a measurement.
{"material": "Fm-3m YN(100) on I4/mmm BaO₂(001)", "family": "junctions of semiconductors and insulators", "design": {"substrate": "BaO2", "film": "YN", "fit": 1}, "method": "One abrupt interface between two stoichiometric slabs in vacuum, at 0 K, with the film strained to the substrate. Indices are on the axes of each space group's standard setting. Each crystal was relaxed beforehand in r²SCAN+rVV10 in VASP. The learned potential PET-MAD ranked its faces and endings, and with D3 chose the arrangement, and but for magnetic metals and some other magnets set the film's thinning and inner displacements and each slab's far face, which DFT holds as they are. r²SCAN+rVV10 in our DFT code (PAW, 480 eV, dipole correction) relaxed up to 6 Å on each side of the interface, and the same atoms of each slab alone, for up to three pairs of endings. The values are those of the pair with the highest work of separation less the cost of its two cuts, which is the potential's less what the bare slabs gain in DFT. Band edges are those of the unstrained bulk crystals in HSE06, plus any spin–orbit shift from r²SCAN in VASP, lined up by the atoms' potentials in each slab's middle, and followed to the interface along any field there.", "check_against_measurements": {"summary": "The valence offsets were compared with published measurements on 103 pairs, whatever face was measured, and the conduction offsets on 40, many of them derived from measured gaps. They were 0.91 and 0.93 eV off (root mean square). Half of the valence offsets were within 0.38 eV, but 19 missed by over 1 eV, and the worst by 3.9 eV. Sorted afterwards, those with a face that is said to be made neutral by a partly filled plane, or with a warning of a field, did no better than predicting no change, and those with a gap of over 6 eV were about 1.2 eV off. The work and the dipole are unchecked. About a fifth of the library was added after this comparison: most of its magnets, ordered alloys and semimetals, every crystal of over 24 atoms, and those with Pr, Nd or a noble gas.", "properties": {"valence offset": {"bar": "missed, with a mean error in a change of 0.92 eV, against a bar of 0.35 and 1.76 for predicting no change", "least_change_taken_as_resolved": "0.95 eV"}, "conduction offset": {"bar": "missed, with a mean error in a change of 0.70 eV, against a bar of 0.35 and 1.42 for predicting no change", "least_change_taken_as_resolved": "0.95 eV"}}}, "known_limit": "Our DFT code often warns that a k-mesh, which is shifted off Γ, lacks the crystal's symmetry. For 107 bulk crystals with that warning, the HSE06 gaps were within 0.1 eV of VASP's. Its effect on the slabs is untested.", "warnings": ["Nothing tests how far the two crystals would react in time, or whether this interface could be grown. Other faces, endings or oxygen contents can give very different values."], "substrate": {"formula": "BaO2", "space_group": "I4/mmm", "lattice_lengths_A": [3.79, 3.79, 6.813], "face": "(001)", "cells_in_the_ending": 1, "outer_planes_before_relaxing": "O, Ba at 0.7 Å, O at 1.5 Å", "on_the_relaxed_bare_face": "each element's outermost atom lies at a depth of 0.0 Å for O and 0.8 Å for Ba", "hse06_gap_eV": 3.86, "r2scan_rvv10_gap_without_spin_orbit_coupling_eV": 2.68, "spin_orbit_coupling_included": true, "bare_ionisation_energy_eV": 5.55, "bare_electron_affinity_eV": 1.69}, "film": {"formula": "YN", "space_group": "Fm-3m", "lattice_lengths_A": [4.887, 4.887, 4.887], "face": "(100)", "cells_in_the_ending": 1, "outer_planes_before_relaxing": "YN, YN at 2.4 Å", "on_the_relaxed_bare_face": "each element's outermost atom lies at a depth of 0.0 Å for Y and 0.0 Å for N", "note": "The lattice lengths are the unstrained crystal's, and the bare levels the strained film's.", "hse06_gap_eV": 1.06, "r2scan_rvv10_gap_without_spin_orbit_coupling_eV": 0.55, "spin_orbit_coupling_included": true, "bare_ionisation_energy_eV": 3.71, "bare_electron_affinity_eV": 2.64}, "fit": "5 cells of YN(100) on 4 of BaO₂(001), with [031] along [100], in 57.5 Å² and 172 atoms; the film is strained by −1.9% and −1.9% in the plane and +1.0% along its normal", "values": {"valence_offset_eV": 2.31, "conduction_offset_eV": -0.48, "work_of_separation_J_per_m2": 0.54, "shortest_distance_across_A": 2.82, "interface_dipole_eV": 0.47, "alignment": "straddling (type I), with the lower conduction edge in YN and the higher valence edge in YN"}, "standard_errors": {}, "definitions": {"valence_offset_eV": "The film's valence edge less the substrate's.", "conduction_offset_eV": "The film's conduction edge less the substrate's.", "work_of_separation_J_per_m2": "The energy to part the interface into two relaxed slabs, with the film still strained.", "shortest_distance_across_A": "The shortest distance between an atom of the substrate and one of the film.", "interface_dipole_eV": "How far joining raises the film's levels against the substrate's, from where a common vacuum level puts them."}, "search": ["the learned potential PET-MAD, with D3's dispersion, relaxed 32 placings, and has a work of separation of 0.73 J/m² for this one", "BaO₂ ends, before relaxing and in one cell of its face, in O, Ba at 0.7 Å, O at 1.5 Å", "YN ends, before relaxing and in one cell of its face, in YN, YN at 2.4 Å"], "other_endings": [], "bonding": "shortest distance across 2.82 Å (Y–O, the film's atom first); contacts within 1.17 times their covalent radii and 0.7 Å of both atoms' shortest: Y–O 7.0 per nm² at 2.82–2.86 Å, N–Ba 1.7 per nm² at 3.25 Å, Y–Ba 1.7 per nm² at 3.58 Å", "structure": {"cell_A": [[7.581, 0.0, 0.0], [0.0, 7.581, 0.0], [0.0, 0.0, 57.6]], "symbols": "O Ba O O Ba O O Ba O O Ba O O Ba O O Ba O O Ba O O Ba O O Ba O O Ba O O Ba O O Ba O O Ba O O Ba O O Ba O O Ba O O Ba O O Ba O O Ba O O Ba O O Ba O O Ba O O Ba O O Ba O Y N Y N Y N Y N Y N Y N Y N Y N Y N Y N Y N Y N Y N Y N Y N Y N Y N Y N Y N Y N Y N Y N Y N Y N Y N Y N Y N Y N Y N Y N Y N Y N Y N Y N Y N Y N Y N Y N Y N Y N Y N Y N Y N Y N Y N Y N Y N Y N Y N Y N", "substrate_atoms": 72, "positions_from_the_learned_potential_A": [[3.79, 3.78, 7.18], [1.89, 1.88, 7.94], [7.57, 7.57, 8.68], [1.89, 1.9, 10.58], [7.58, 7.57, 11.32], [1.9, 1.9, 12.06], [3.79, 3.79, 13.98], [1.9, 1.9, 14.72], [0.0, 0.0, 15.47], [1.9, 1.9, 17.38], [0.0, 0.0, 18.13], [1.9, 1.9, 18.87], [3.79, 3.79, 20.79], [1.91, 1.9, 21.48], [0.0, 0.0, 22.27], [1.99, 1.86, 24.24], [0.02, 0.0, 24.78], [1.89, 1.89, 25.75], [3.79, 7.57, 7.18], [1.89, 5.67, 7.94], [7.57, 3.78, 8.68], [1.89, 5.69, 10.58], [7.58, 3.78, 11.32], [1.9, 5.69, 12.06], [3.79, 7.58, 13.98], [1.9, 5.69, 14.72], [0.0, 3.79, 15.47], [1.9, 5.69, 17.38], [0.0, 3.79, 18.13], [1.9, 5.69, 18.87], [3.79, 7.58, 20.79], [1.9, 5.67, 21.48], [0.0, 3.79, 22.28], [1.86, 5.61, 24.24], [0.0, 3.8, 24.84], [1.89, 5.7, 25.75], [7.58, 3.78, 7.18], [5.68, 1.88, 7.94], [3.78, 7.57, 8.68], [5.68, 1.9, 10.58], [3.79, 7.57, 11.32], [5.69, 1.9, 12.06], [7.58, 3.79, 13.98], [5.69, 1.9, 14.72], [3.79, 0.0, 15.47], [5.69, 1.9, 17.38], [3.79, 0.0, 18.13], [5.69, 1.9, 18.87], [7.58, 3.79, 20.79], [5.68, 1.9, 21.47], [3.8, 0.0, 22.28], [5.73, 1.99, 24.24], [3.81, 0.0, 24.85], [5.7, 1.89, 25.75], [7.58, 7.57, 7.18], [5.68, 5.67, 7.94], [3.78, 3.78, 8.68], [5.68, 5.69, 10.58], [3.79, 3.78, 11.32], [5.69, 5.69, 12.06], [7.58, 7.58, 13.98], [5.69, 5.69, 14.72], [3.79, 3.79, 15.47], [5.69, 5.69, 17.38], [3.79, 3.79, 18.13], [5.69, 5.69, 18.87], [7.58, 7.58, 20.79], [5.67, 5.67, 21.48], [3.8, 3.79, 22.28], [5.61, 5.73, 24.24], [3.79, 3.79, 24.92], [5.71, 5.7, 25.75], [6.8, 5.28, 50.42], [6.04, 3.0, 50.37], [7.56, 7.55, 48.0], [6.8, 5.28, 48.02], [6.8, 5.28, 45.53], [4.53, 6.04, 45.53], [6.05, 3.01, 43.06], [6.8, 5.28, 43.06], [6.8, 5.28, 40.6], [1.5, 4.52, 40.6], [7.56, 7.56, 38.13], [6.8, 5.28, 38.13], [6.8, 5.28, 35.66], [4.53, 6.04, 35.66], [7.56, 7.56, 33.2], [6.8, 5.28, 33.2], [6.8, 5.26, 30.72], [1.51, 4.53, 30.72], [7.56, 7.55, 28.4], [6.83, 5.26, 28.41], [0.74, 2.25, 50.42], [7.56, 7.55, 50.37], [1.5, 4.52, 48.0], [0.74, 2.25, 48.02], [0.74, 2.25, 45.53], [6.05, 3.01, 45.53], [7.56, 7.56, 43.06], [0.74, 2.25, 43.06], [0.74, 2.25, 40.6], [3.01, 1.49, 40.6], [1.5, 4.52, 38.13], [0.74, 2.25, 38.13], [0.74, 2.25, 35.66], [6.05, 3.01, 35.66], [1.5, 4.52, 33.2], [0.74, 2.25, 33.2], [0.74, 2.26, 30.72], [3.01, 1.51, 30.72], [1.5, 4.56, 28.25], [0.71, 2.27, 28.41], [3.77, 3.76, 50.42], [3.01, 1.49, 50.37], [4.53, 6.04, 48.0], [3.77, 3.76, 48.02], [3.77, 3.77, 45.53], [1.5, 4.52, 45.53], [3.01, 1.49, 43.06], [3.77, 3.77, 43.06], [3.77, 3.77, 40.6], [6.05, 3.01, 40.6], [4.53, 6.04, 38.13], [3.77, 3.77, 38.13], [3.77, 3.77, 35.66], [1.5, 4.52, 35.66], [4.53, 6.04, 33.2], [3.77, 3.77, 33.2], [3.77, 3.76, 30.68], [6.03, 3.0, 30.72], [4.57, 6.03, 28.24], [3.77, 3.76, 28.29], [5.29, 0.73, 50.42], [4.53, 6.04, 50.37], [6.05, 3.01, 48.0], [5.29, 0.73, 48.02], [5.29, 0.73, 45.53], [3.01, 1.49, 45.53], [4.53, 6.04, 43.06], [5.29, 0.73, 43.06], [5.29, 0.73, 40.6], [7.56, 7.56, 40.6], [6.05, 3.01, 38.13], [5.29, 0.73, 38.13], [5.29, 0.73, 35.66], [3.01, 1.49, 35.66], [6.05, 3.01, 33.2], [5.29, 0.73, 33.2], [5.27, 0.73, 30.72], [7.56, 7.56, 30.72], [6.04, 2.96, 28.24], [5.26, 0.7, 28.4], [2.25, 6.79, 50.42], [1.5, 4.52, 50.37], [3.01, 1.49, 48.0], [2.25, 6.8, 48.02], [2.26, 6.8, 45.53], [7.56, 7.56, 45.53], [1.5, 4.52, 43.06], [2.26, 6.8, 43.06], [2.26, 6.8, 40.6], [4.53, 6.04, 40.6], [3.01, 1.49, 38.13], [2.26, 6.8, 38.13], [2.26, 6.8, 35.66], [7.56, 7.56, 35.66], [3.01, 1.49, 33.2], [2.26, 6.8, 33.2], [2.27, 6.79, 30.72], [4.53, 6.03, 30.72], [2.97, 1.49, 28.24], [2.27, 6.83, 28.41]], "relaxed_positions_A": [[3.79, 3.78, 7.18], [1.89, 1.88, 7.94], [7.57, 7.57, 8.68], [1.89, 1.9, 10.58], [7.58, 7.57, 11.32], [1.9, 1.9, 12.06], [3.79, 3.79, 13.98], [1.9, 1.9, 14.72], [0.0, 0.0, 15.47], [1.9, 1.9, 17.38], [0.0, 0.0, 18.13], [1.9, 1.9, 18.87], [3.79, 3.79, 20.79], [1.91, 1.9, 21.53], [0.0, 0.0, 22.27], [2.0, 1.85, 24.21], [0.01, 0.0, 24.84], [1.87, 1.89, 25.71], [3.79, 7.57, 7.18], [1.89, 5.67, 7.94], [7.57, 3.78, 8.68], [1.89, 5.69, 10.58], [7.58, 3.78, 11.32], [1.9, 5.69, 12.06], [3.79, 7.58, 13.98], [1.9, 5.69, 14.72], [0.0, 3.79, 15.47], [1.9, 5.69, 17.38], [0.0, 3.79, 18.13], [1.9, 5.69, 18.87], [3.79, 7.58, 20.79], [1.9, 5.67, 21.54], [0.0, 3.79, 22.27], [1.85, 5.59, 24.21], [-0.0, 3.8, 24.92], [1.9, 5.72, 25.71], [7.58, 3.78, 7.18], [5.68, 1.88, 7.94], [3.78, 7.57, 8.68], [5.68, 1.9, 10.58], [3.79, 7.57, 11.32], [5.69, 1.9, 12.06], [7.58, 3.79, 13.98], [5.69, 1.9, 14.72], [3.79, 0.0, 15.47], [5.69, 1.9, 17.38], [3.79, 0.0, 18.13], [5.69, 1.9, 18.87], [7.58, 3.79, 20.79], [5.68, 1.9, 21.53], [3.79, 0.0, 22.27], [5.74, 2.0, 24.21], [3.8, 0.0, 24.92], [5.69, 1.87, 25.71], [7.58, 7.57, 7.18], [5.68, 5.67, 7.94], [3.78, 3.78, 8.68], [5.68, 5.69, 10.58], [3.79, 3.78, 11.32], [5.69, 5.69, 12.06], [7.58, 7.58, 13.98], [5.69, 5.69, 14.72], [3.79, 3.79, 15.47], [5.69, 5.69, 17.38], [3.79, 3.79, 18.13], [5.69, 5.69, 18.87], [7.58, 7.58, 20.79], [5.67, 5.68, 21.54], [3.79, 3.79, 22.27], [5.59, 5.74, 24.21], [3.79, 3.79, 25.01], [5.72, 5.69, 25.71], [6.8, 5.28, 50.43], [6.04, 3.0, 50.38], [7.56, 7.55, 48.02], [6.8, 5.28, 48.03], [6.8, 5.28, 45.55], [4.53, 6.04, 45.55], [6.04, 3.0, 43.08], [6.8, 5.28, 43.08], [6.8, 5.28, 40.61], [1.49, 4.52, 40.61], [7.56, 7.55, 38.14], [6.8, 5.28, 38.14], [6.8, 5.28, 35.68], [4.53, 6.04, 35.68], [7.56, 7.55, 33.21], [6.8, 5.28, 33.21], [6.8, 5.26, 30.74], [1.51, 4.53, 30.72], [7.56, 7.55, 28.42], [6.83, 5.26, 28.39], [0.74, 2.24, 50.43], [7.56, 7.55, 50.38], [1.5, 4.52, 48.02], [0.73, 2.25, 48.03], [0.74, 2.25, 45.55], [6.04, 3.0, 45.55], [7.56, 7.55, 43.08], [0.74, 2.25, 43.08], [0.74, 2.25, 40.61], [3.01, 1.49, 40.61], [1.49, 4.52, 38.14], [0.74, 2.25, 38.14], [0.74, 2.25, 35.68], [6.04, 3.0, 35.68], [1.49, 4.52, 33.21], [0.74, 2.25, 33.21], [0.74, 2.26, 30.74], [3.0, 1.5, 30.72], [1.5, 4.56, 28.3], [0.71, 2.26, 28.39], [3.77, 3.76, 50.43], [3.01, 1.49, 50.38], [4.53, 6.04, 48.02], [3.77, 3.76, 48.03], [3.77, 3.76, 45.55], [1.49, 4.52, 45.55], [3.01, 1.49, 43.08], [3.77, 3.76, 43.08], [3.77, 3.76, 40.61], [6.04, 3.0, 40.61], [4.53, 6.04, 38.14], [3.77, 3.76, 38.14], [3.77, 3.76, 35.68], [1.49, 4.52, 35.68], [4.53, 6.04, 33.21], [3.77, 3.76, 33.21], [3.77, 3.76, 30.72], [6.03, 3.0, 30.72], [4.56, 6.03, 28.29], [3.77, 3.77, 28.27], [5.28, 0.73, 50.43], [4.53, 6.03, 50.38], [6.04, 3.0, 48.02], [5.28, 0.73, 48.03], [5.28, 0.73, 45.55], [3.01, 1.49, 45.55], [4.53, 6.04, 43.08], [5.28, 0.73, 43.08], [5.28, 0.73, 40.61], [7.56, 7.55, 40.61], [6.04, 3.0, 38.14], [5.28, 0.73, 38.14], [5.28, 0.73, 35.68], [3.01, 1.49, 35.68], [6.04, 3.0, 33.21], [5.28, 0.73, 33.21], [5.27, 0.73, 30.74], [7.56, 7.55, 30.72], [6.04, 2.96, 28.28], [5.26, 0.7, 28.39], [2.25, 6.79, 50.43], [1.49, 4.52, 50.38], [3.01, 1.49, 48.02], [2.25, 6.79, 48.03], [2.25, 6.8, 45.55], [7.56, 7.55, 45.55], [1.49, 4.52, 43.08], [2.25, 6.8, 43.08], [2.25, 6.8, 40.61], [4.53, 6.04, 40.61], [3.01, 1.49, 38.14], [2.25, 6.8, 38.14], [2.25, 6.8, 35.68], [7.56, 7.55, 35.68], [3.01, 1.49, 33.21], [2.25, 6.8, 33.21], [2.27, 6.79, 30.74], [4.53, 6.02, 30.72], [2.97, 1.5, 28.29], [2.27, 6.83, 28.4]], "largest_force_eV_per_A": 0.077}, "run_times": ["structure search with the learned potential PET-MAD and D3 (172 atoms): 197 s on 16 vCPUs (Intel Xeon).", "r²SCAN+rVV10 potentials and edges of a bulk crystal in our DFT code, 2 runs (2 to 3 atoms): 4 s each on 16 vCPUs (AMD EPYC, Intel Xeon).", "HSE06 band edges of a bulk crystal in our DFT code, 2 runs (2 to 3 atoms): 5 to 8 s each on 16 vCPUs (AMD EPYC).", "r²SCAN+rVV10 relaxation of a slab in our DFT code, 3 runs (72 to 172 atoms): 36 to 350 s each on 16 vCPUs (AMD EPYC, Intel Xeon).", "r²SCAN+rVV10 single point of a slab in our DFT code, 3 runs (72 to 172 atoms): 74 to 365 s each on 16 vCPUs (Intel Xeon)."]}